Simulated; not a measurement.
{"subject": "Diffusion of O as an interstitial along the Σ9 (221)[1-10] symmetric tilt boundary of RuAl (CsCl type)", "series": ["Interstitials diffusing along the Σ9 (221)[1-10] symmetric tilt boundary of RuAl (CsCl type), in which the moving element changes", "Diffusion of O as an interstitial along grain boundaries of RuAl (CsCl type), in which the boundary changes"], "method": "Plane-wave PAW r²SCAN, at a cutoff of 540 eV, with no spin–orbit coupling, zero-point energy, tunnelling or entropy. The periodic cell has 144 sites and one defect, 8.9 Å from its images. Its size is fixed, as are the atoms at its second boundary, 12.2 Å away. The perfect crystal's cell has 128 sites, and meshes that are about as dense. A learned potential proposed the defect's forms and the hops between them, some of several atoms at once, within about 4.5 Å of the boundary. An optimiser of ours then relaxed on r²SCAN's forces the forms that might be lowest, and the forms and saddles of the lowest routes, aiming at 0.03 eV/Å, on 5 k-points and with a Gaussian smearing of 0.25 eV. Those runs had no spin. Hops in which atoms pass from site to site in a ring round the cell, or that take an antisite about half its width from the rest of the defect, were left out. Each relaxed hop was traced from end to end, in steps that move no atom by more than about 1 Å, so a short one may have no points but its ends and its top. No frequencies were calculated. Each energy is a single point on 30 k-points, with a search for lower electronic states, extrapolated from a smearing of 0.15 eV. There the program solves a few k-points and interpolates to the rest, and the search's trials take a coarser mesh. The other methods are such single points on r²SCAN's deciding structures, on 30 k-points, scaled to their own volume of RuAl: PBEsol (510 eV, lengths × 0.9975) and RPBE (510 eV, lengths × 1.0131). Lengths, charges and moments are r²SCAN's. A route is a chain of hops that carries O on without end, at least partly along the named direction, and its migration barrier is its highest point over that defect's lowest form. Each migration barrier counts from the lowest state in its own cell, so where the boundary binds the mover it can have a higher one than the crystal and still carry more.", "known_errors": "In random cases without a gap, a second search, twice as hard and on another potential, changed the easiest direction's value by 0.03 eV on average (2% of the mean value), and by over 0.1 eV in 4 of 32, and the other direction's by 0.02 eV on average (1% of the mean value), and by over 0.1 eV in 3 of 32. In tests, mostly of metals' grain boundaries, a new search in a cell of about twice the area changed the easiest direction's value by 0.15 eV on average (8% of the mean value), and by over 0.1 eV in 7 of 12, and the other direction's by 0.13 eV on average (6% of the mean value), and by over 0.1 eV in 3 of 11. One ordered boundary or interface at 0 K isn't a real one, which is more disordered and has many routes.", "lab_check": "Too few measurements could be compared to pass or fail our migration barriers in conducting compounds. The mean error of r²SCAN was 1.56 eV for 3 loosely measured activation energies of guests in films of TiN (205% of their size, with all of ours too high). Such measurements disagree widely, and a film may have open gaps between its grains.", "clean_boundary": {"method": "r²SCAN", "crystal": "CsCl type", "sigma": 9, "disorientation_deg": 38.94, "energy_J_m2": 1.582, "excess_volume_A": 0.28, "work_of_separation_J_m2": 3.98, "roomiest_hole_radius_A": 2.03, "roomiest_hole_radius_in_the_bulk_A": 1.67, "repeat_in_coincidence_cells": 1, "found_by": "A search of 1,009 trials on interatomic potentials, ranked by the learned PET-MAD, varied the grains' slide, the boundary's number of atoms and its repeat, at the crystal's composition. r²SCAN relaxed the lowest candidates, and this is the lowest of those that ended soundly, or the simplest that ties with it. Another form lies within 3% of its energy."}, "in_the_perfect_crystal": [{"defect": "O as an interstitial", "searched": {"PET-MAD": {"starts": 19, "forms": 1, "paths": 5}, "r²SCAN": {"forms": 1, "paths": 1}}, "forms": [{"form": "A", "O": {"neighbours_A": {"Al": [1.81, 1.81], "Ru": [2.15, 2.15, 2.15, 2.16]}, "next_atom_beyond_those_A": 3.37, "Voronoi_volume_A3": 8.4, "Bader_charge_e": -1.45}, "over_the_lowest_form_eV": {"r²SCAN": 0.0}}], "main_hops": [{"hop": 1, "between_forms": ["A", "A"], "atoms_that_move_A": [["O", 2.11]], "O_at_the_top": {"neighbours_A": {"Al": [1.81, 2.12, 2.14], "Ru": [2.0, 2.0]}, "next_atom_beyond_those_A": 2.66, "Voronoi_volume_A3": 9.1, "Bader_charge_e": -1.52, "moment_muB": 0.0}, "top_over_its_two_ends_eV": {"r²SCAN": [1.6, 1.6]}, "top_over_the_lowest_form_eV": {"r²SCAN": 1.6}}], "lowest_route_in_any_direction": {"hops_in_a_repeat": 2, "repeat_A": 2.98, "highest_hop": 1, "migration_barrier_eV": {"r²SCAN": 1.6, "PBEsol": 1.38, "RPBE": 1.26}}}], "at_the_boundary": [{"defect": "O as an interstitial", "searched": {"PET-MAD": {"starts": 88, "forms": 20, "paths": 395}, "r²SCAN": {"forms": 12, "paths": 12, "further_tops_looked_at": 21}}, "forms": [{"form": "A", "O": {"height_A": 1.05, "neighbours_A": {"Al": [1.85, 1.9], "Ru": [2.11, 2.18, 2.18]}, "next_atom_beyond_those_A": 3.23, "Voronoi_volume_A3": 10.5, "Bader_charge_e": -1.44}, "over_the_lowest_form_eV": {"r²SCAN": 0.0}}, {"form": "B", "O": {"height_A": 0.0, "neighbours_A": {"Al": [1.82, 1.82, 1.97], "Ru": [2.13]}, "next_atom_beyond_those_A": 2.39, "Voronoi_volume_A3": 9.6, "Bader_charge_e": -1.66}, "over_the_lowest_form_eV": {"r²SCAN": 0.61}}, {"form": "C", "O": {"height_A": 1.1, "neighbours_A": {"Al": [1.86, 2.38], "Ru": [2.09, 2.18, 2.19, 2.23]}, "next_atom_beyond_those_A": 3.08, "Voronoi_volume_A3": 10.3, "Bader_charge_e": -1.26}, "over_the_lowest_form_eV": {"r²SCAN": 0.87}}, {"form": "D", "O": {"height_A": 0.79, "neighbours_A": {"Al": [1.74, 1.77]}, "next_atom_beyond_those_A": 2.11, "Voronoi_volume_A3": 9.8, "Bader_charge_e": -1.49}, "over_the_lowest_form_eV": {"r²SCAN": 1.24}}, {"form": "E", "O": {"height_A": 3.14, "neighbours_A": {"Al": [1.8, 1.8], "Ru": [2.14, 2.15, 2.2, 2.2]}, "next_atom_beyond_those_A": 3.33, "Voronoi_volume_A3": 8.5, "Bader_charge_e": -1.49}, "over_the_lowest_form_eV": {"r²SCAN": 1.3}}, {"form": "F", "O": {"height_A": 4.9, "neighbours_A": {"Al": [1.8, 1.8]}, "next_atom_beyond_those_A": 2.13, "Voronoi_volume_A3": 8.7, "Bader_charge_e": -1.46}, "over_the_lowest_form_eV": {"r²SCAN": 1.39}}, {"form": "G", "O": {"height_A": 2.15, "neighbours_A": {"Al": [1.81, 1.83], "Ru": [2.11, 2.14, 2.14, 2.32]}, "next_atom_beyond_those_A": 3.16, "Voronoi_volume_A3": 8.7, "Bader_charge_e": -1.45}, "over_the_lowest_form_eV": {"r²SCAN": 1.82}}], "main_hops": [{"hop": 1, "between_forms": ["C", "A"], "atoms_that_move_A": [["O", 1.53]], "O_at_the_top": {"height_A": 0.92, "neighbours_A": {"Al": [1.79], "Ru": [2.0, 2.1]}, "next_atom_beyond_those_A": 2.52, "Voronoi_volume_A3": 11.4, "Bader_charge_e": -1.23}, "top_over_its_two_ends_eV": {"r²SCAN": [0.21, 1.08]}, "top_over_the_lowest_form_eV": {"r²SCAN": 1.08}}, {"hop": 2, "between_forms": ["D", "B"], "atoms_that_move_A": [["O", 1.1]], "O_at_the_top": {"height_A": 0.49, "neighbours_A": {"Al": [1.76, 1.8]}, "next_atom_beyond_those_A": 2.09, "Voronoi_volume_A3": 9.9, "Bader_charge_e": -1.56, "moment_muB": 0.01}, "top_over_its_two_ends_eV": {"r²SCAN": [0.09, 0.72]}, "top_over_the_lowest_form_eV": {"r²SCAN": 1.33}}, {"hop": 3, "between_forms": ["F", "E"], "atoms_that_move_A": [["O", 2.81]], "O_at_the_top": {"height_A": 3.5, "neighbours_A": {"Al": [1.84, 2.16, 2.41], "Ru": [2.17, 2.21]}, "next_atom_beyond_those_A": 2.61, "Voronoi_volume_A3": 11.2, "Bader_charge_e": -1.42}, "top_over_its_two_ends_eV": {"r²SCAN": [0.51, 0.59]}, "top_over_the_lowest_form_eV": {"r²SCAN": 1.9}}, {"hop": 4, "between_forms": ["D", "G"], "atoms_that_move_A": [["O", 1.84]], "O_at_the_top": {"height_A": 1.61, "neighbours_A": {"Al": [1.8, 1.84], "Ru": [2.03, 2.19, 2.23]}, "next_atom_beyond_those_A": 2.75, "Voronoi_volume_A3": 9.4, "Bader_charge_e": -1.48}, "top_over_its_two_ends_eV": {"r²SCAN": [1.01, 0.43]}, "top_over_the_lowest_form_eV": {"r²SCAN": 2.25}}, {"hop": 5, "between_forms": ["G", "C"], "atoms_that_move_A": [["O", 2.74]], "O_at_the_top": {"height_A": 1.1, "neighbours_A": {"Al": [1.94, 1.95], "Ru": [1.97, 2.02]}, "next_atom_beyond_those_A": 2.45, "Voronoi_volume_A3": 9.9, "Bader_charge_e": -1.48, "moment_muB": 0.02}, "top_over_its_two_ends_eV": {"r²SCAN": [0.61, 1.56]}, "top_over_the_lowest_form_eV": {"r²SCAN": 2.43}}], "lowest_route_along_[1-10]": {"hops_in_a_repeat": 2, "repeat_A": {"[1-10]": 4.22, "[11-4]": 0.0}, "highest_hop": 3, "migration_barrier_eV": {"r²SCAN": 1.9, "PBEsol": 1.78, "RPBE": 1.63}}, "lowest_route_along_[11-4]": {"hops_in_a_repeat": 5, "repeat_A": {"[1-10]": 2.11, "[11-4]": 6.33}, "highest_hop": 5, "migration_barrier_eV": {"r²SCAN": 2.43, "PBEsol": 2.15, "RPBE": 2.05}}}], "result": {"in the perfect crystal": {"migration_barrier_eV": {"r²SCAN": 1.6, "PBEsol": 1.38, "RPBE": 1.26}}, "along [1-10]": {"migration_barrier_eV": {"r²SCAN": 1.9, "PBEsol": 1.78, "RPBE": 1.63}}, "along [11-4]": {"migration_barrier_eV": {"r²SCAN": 2.43, "PBEsol": 2.15, "RPBE": 2.05}}, "segregation_energy_eV_negative_if_bound": {"r²SCAN": -1.29, "PBEsol": -1.31, "RPBE": -1.28}, "easiest_top_over_the_lowest_state_in_the_perfect_crystal_eV": {"r²SCAN": 0.61, "PBEsol": 0.47, "RPBE": 0.35}, "easiest_direction_less_the_perfect_crystal_eV": {"r²SCAN": 0.3, "PBEsol": 0.4, "RPBE": 0.37}, "agreement": "The methods agree on the sign. In r²SCAN, PBEsol and RPBE the migration barrier is higher along the boundary. They span 0.10 eV, or 25% of the largest.", "with_the_segregation_energy_counted": {"about": "That difference plus the segregation energy is the change in the activation energy of the flux that this defect carries, while it's dilute and in equilibrium with the perfect crystal. A strongly bound one soon fills its sites, and then gains less. Another defect may carry more.", "easiest_direction_less_the_perfect_crystal_eV": {"r²SCAN": -0.99, "PBEsol": -0.91, "RPBE": -0.91}, "agreement": "The methods agree on the sign. In r²SCAN, PBEsol and RPBE that flux has a lower activation energy along the boundary. They span 0.08 eV, or 8% of the largest."}, "log10_rates": {"about": "The common logarithm of (kT/h) exp(−E/kT), per second, with that migration barrier as E. The prefactor is assumed, and entropies and correlation are left out, so it may be off by a few powers of ten. It's for a defect that is already there.", "at_100_C": {"easiest direction": {"r²SCAN": -12.8, "PBEsol": -11.2, "RPBE": -9.1, "spread": 3.7}, "perfect crystal": {"r²SCAN": -8.7, "PBEsol": -5.7, "RPBE": -4.1, "spread": 4.6}}, "at_400_C": {"easiest direction": {"r²SCAN": -1.1, "PBEsol": -0.2, "RPBE": 0.9, "spread": 2.0}, "perfect crystal": {"r²SCAN": 1.2, "PBEsol": 2.8, "RPBE": 3.7, "spread": 2.5}}}}, "structures": {"of": "O as an interstitial, at the boundary, relaxed in r²SCAN", "cell_A": [[6.328, 6.328, 0.0], [-6.328, 6.328, 0.0], [0.0, 0.0, 24.4298]], "boundary_at_z_A": 12.21, "symbols": "Al Al Ru Ru Al Al Ru Al Al Ru Ru Al Al Ru Al Al Ru Ru Al Al Ru Ru Al Ru Al Ru Al Ru Al Ru Al Ru Al Ru Al Ru Al Ru Al Ru Al Al Ru Ru Al Ru Al Ru Al Ru Al Ru Al Ru Al Ru Al Ru Al Ru Al Ru Ru Al Ru Al Ru Al Ru Al Ru Al Ru Al Ru Al Ru Al Ru Al Ru Al Al Ru Ru Al Ru Al Ru Al Ru Al Ru Al Ru Al Ru Al Ru Al Ru Al Ru Ru Al Ru Al Ru Al Ru Al Ru Al Ru Al Ru Al Ru Al Ru Al Ru Al Al Ru Ru Al Ru Al Ru Al Ru Al Ru Al Ru Al Ru Al Ru Al Ru Al Ru O", "lowest_form_A": [[2.11, 9.14, 0.0], [2.11, 12.05, 0.0], [-0.0, 10.54, 0.0], [-0.0, 7.88, 1.26], [-0.0, 12.6, 1.67], [-0.0, 12.6, 22.76], [-0.0, 7.88, 23.16], [4.22, 2.82, 0.0], [4.22, 5.72, 0.0], [2.11, 4.21, 0.0], [2.11, 1.55, 1.26], [2.11, 6.27, 1.67], [2.11, 6.27, 22.76], [2.11, 1.55, 23.16], [6.33, 9.14, 0.0], [6.33, 12.05, 0.0], [4.22, 10.54, 0.0], [4.22, 7.88, 1.26], [4.22, 12.6, 1.67], [4.22, 12.6, 22.76], [4.22, 7.88, 23.16], [2.11, 11.23, 2.18], [0.0, 9.95, 2.64], [2.11, 8.44, 2.93], [-0.0, 7.01, 3.68], [0.0, 11.96, 4.16], [2.11, 10.51, 4.63], [-0.0, 9.14, 5.08], [2.11, 7.77, 5.54], [-0.0, 6.33, 6.1], [-0.01, 11.2, 6.65], [2.11, 9.83, 7.11], [-0.01, 8.47, 7.56], [2.11, 7.03, 8.05], [2.11, 11.96, 8.52], [-0.02, 10.54, 9.26], [2.11, 9.06, 9.56], [-0.0, 7.76, 10.03], [2.11, 6.46, 10.51], [2.11, 11.12, 10.95], [0.02, 9.84, 12.1], [-0.03, 6.93, 12.23], [2.11, 8.41, 12.23], [2.11, 11.11, 13.47], [2.11, 6.38, 13.93], [-0.01, 7.76, 14.42], [2.11, 9.04, 14.87], [-0.01, 10.54, 15.17], [2.11, 11.96, 15.9], [2.11, 7.04, 16.4], [-0.01, 8.47, 16.88], [2.11, 9.85, 17.31], [-0.0, 11.21, 17.78], [-0.0, 6.34, 18.34], [2.11, 7.78, 18.89], [0.0, 9.15, 19.35], [2.11, 10.52, 19.79], [0.0, 11.97, 20.27], [-0.0, 7.02, 20.76], [2.11, 8.45, 21.5], [-0.0, 9.95, 21.78], [2.11, 11.23, 22.24], [4.22, 4.9, 2.18], [2.11, 3.62, 2.64], [4.22, 2.12, 2.94], [2.11, 0.68, 3.68], [2.11, 5.64, 4.15], [4.22, 4.19, 4.64], [2.11, 2.81, 5.07], [4.22, 1.44, 5.55], [2.11, -0.02, 6.1], [2.11, 4.91, 6.61], [4.2, 3.51, 7.11], [2.11, 2.1, 7.55], [4.22, 0.68, 8.04], [4.21, 5.65, 8.53], [2.11, 4.17, 9.13], [4.2, 2.68, 9.56], [2.11, 1.39, 10.01], [4.22, 0.05, 10.55], [4.28, 4.76, 10.95], [2.11, 3.49, 12.6], [2.11, 0.62, 12.21], [4.22, 2.13, 12.23], [4.34, 4.78, 13.53], [4.19, 0.08, 13.9], [2.11, 1.42, 14.41], [4.19, 2.7, 14.89], [2.11, 4.24, 15.2], [4.2, 5.67, 15.92], [4.21, 0.69, 16.4], [2.11, 2.14, 16.87], [4.22, 3.52, 17.32], [2.11, 4.89, 17.79], [2.11, 0.0, 18.33], [4.22, 1.45, 18.89], [2.11, 2.82, 19.35], [4.22, 4.2, 19.79], [2.11, 5.64, 20.27], [2.11, 0.68, 20.75], [4.22, 2.12, 21.5], [2.11, 3.62, 21.78], [4.22, 4.91, 22.24], [6.33, 11.23, 2.18], [4.22, 9.95, 2.64], [6.33, 8.44, 2.94], [4.22, 7.01, 3.68], [4.22, 11.96, 4.16], [6.33, 10.52, 4.64], [4.22, 9.14, 5.08], [6.33, 7.77, 5.55], [4.22, 6.33, 6.1], [4.23, 11.2, 6.65], [6.34, 9.83, 7.11], [4.22, 8.46, 7.56], [6.32, 7.01, 8.04], [6.33, 11.98, 8.53], [4.24, 10.54, 9.26], [6.34, 9.01, 9.56], [4.22, 7.76, 10.03], [6.32, 6.38, 10.55], [6.27, 11.09, 10.96], [4.2, 9.84, 12.1], [4.25, 6.93, 12.23], [6.33, 8.46, 12.23], [6.21, 11.11, 13.53], [6.35, 6.41, 13.9], [4.23, 7.76, 14.42], [6.36, 9.03, 14.89], [4.23, 10.54, 15.17], [6.34, 12.0, 15.92], [6.34, 7.02, 16.4], [4.23, 8.47, 16.88], [6.33, 9.85, 17.32], [4.22, 11.21, 17.78], [4.22, 6.34, 18.34], [6.33, 7.78, 18.89], [4.22, 9.15, 19.35], [6.33, 10.52, 19.79], [4.22, 11.97, 20.27], [4.22, 7.02, 20.76], [6.33, 8.45, 21.5], [4.22, 9.95, 21.78], [6.33, 11.23, 22.24], [2.11, 4.73, 11.16]], "top_of_the_easiest_route_A": [[2.11, 9.14, 0.0], [2.11, 12.05, 0.0], [0.0, 10.54, 0.0], [0.0, 7.88, 1.26], [0.0, 12.6, 1.67], [0.0, 12.6, 22.76], [0.0, 7.88, 23.16], [4.22, 2.82, 0.0], [4.22, 5.72, 0.0], [2.11, 4.21, 0.0], [2.11, 1.55, 1.26], [2.11, 6.27, 1.67], [2.11, 6.27, 22.76], [2.11, 1.55, 23.16], [6.33, 9.14, 0.0], [6.33, 12.05, 0.0], [4.22, 10.54, 0.0], [4.22, 7.88, 1.26], [4.22, 12.6, 1.67], [4.22, 12.6, 22.76], [4.22, 7.88, 23.16], [2.11, 11.22, 2.18], [0.0, 9.94, 2.64], [2.12, 8.44, 2.93], [-0.01, 7.0, 3.68], [-0.0, 11.95, 4.15], [2.11, 10.48, 4.62], [-0.01, 9.12, 5.08], [2.1, 7.74, 5.52], [-0.0, 6.3, 6.11], [0.01, 11.19, 6.63], [2.1, 9.78, 7.1], [-0.01, 8.42, 7.56], [2.1, 7.02, 8.04], [2.1, 11.89, 8.48], [0.0, 10.52, 9.22], [2.09, 9.04, 9.58], [-0.01, 7.71, 10.03], [2.07, 6.44, 10.61], [2.14, 11.11, 10.96], [-0.0, 9.84, 11.99], [-0.03, 6.99, 12.25], [2.1, 8.47, 12.24], [2.07, 11.12, 13.5], [2.11, 6.39, 13.94], [-0.02, 7.8, 14.43], [2.12, 9.05, 14.9], [0.02, 10.57, 15.18], [2.12, 11.99, 15.93], [2.12, 7.06, 16.41], [0.0, 8.49, 16.89], [2.11, 9.86, 17.34], [0.0, 11.24, 17.79], [-0.0, 6.36, 18.34], [2.11, 7.79, 18.9], [0.01, 9.17, 19.36], [2.11, 10.54, 19.8], [0.0, 11.98, 20.28], [0.0, 7.02, 20.76], [2.11, 8.46, 21.51], [0.0, 9.96, 21.79], [2.11, 11.24, 22.25], [4.22, 4.9, 2.17], [2.11, 3.62, 2.63], [4.22, 2.11, 2.93], [2.11, 0.67, 3.66], [2.11, 5.63, 4.12], [4.22, 4.18, 4.61], [2.1, 2.8, 5.07], [4.22, 1.41, 5.53], [2.11, -0.06, 6.06], [2.11, 4.88, 6.57], [4.26, 3.48, 7.05], [2.1, 2.04, 7.47], [4.17, 0.69, 8.05], [4.3, 5.66, 8.51], [2.0, 3.71, 10.5], [4.28, 2.72, 9.52], [2.06, 1.36, 9.97], [4.18, 0.08, 10.52], [4.15, 4.81, 11.03], [2.14, 3.55, 12.97], [2.11, 0.61, 12.22], [4.17, 2.16, 12.2], [4.35, 4.85, 13.49], [4.2, 0.09, 13.92], [2.12, 1.43, 14.43], [4.19, 2.77, 14.89], [2.13, 4.28, 15.34], [4.23, 5.69, 15.92], [4.22, 0.73, 16.41], [2.11, 2.16, 16.89], [4.23, 3.54, 17.34], [2.11, 4.92, 17.84], [2.11, 0.02, 18.35], [4.22, 1.47, 18.9], [2.11, 2.83, 19.36], [4.22, 4.21, 19.8], [2.11, 5.65, 20.29], [2.11, 0.69, 20.76], [4.22, 2.13, 21.5], [2.11, 3.63, 21.79], [4.22, 4.91, 22.25], [6.33, 11.22, 2.18], [4.22, 9.94, 2.64], [6.32, 8.44, 2.93], [4.22, 7.0, 3.67], [4.21, 11.95, 4.15], [6.32, 10.51, 4.63], [4.22, 9.13, 5.08], [6.33, 7.74, 5.54], [4.2, 6.3, 6.1], [4.2, 11.2, 6.65], [6.32, 9.82, 7.11], [4.22, 8.43, 7.56], [6.35, 7.0, 8.04], [6.26, 11.97, 8.53], [4.2, 10.53, 9.26], [6.19, 8.99, 9.51], [4.17, 7.68, 10.02], [6.31, 6.34, 10.53], [6.29, 11.12, 10.96], [4.21, 9.86, 12.37], [4.23, 7.02, 12.24], [6.4, 8.52, 12.16], [6.25, 11.19, 13.5], [6.35, 6.46, 13.91], [4.24, 7.8, 14.42], [6.36, 9.11, 14.89], [4.2, 10.57, 15.21], [6.32, 12.02, 15.92], [6.34, 7.06, 16.4], [4.23, 8.5, 16.89], [6.33, 9.87, 17.34], [4.22, 11.24, 17.79], [4.23, 6.36, 18.35], [6.33, 7.8, 18.89], [4.22, 9.16, 19.36], [6.33, 10.54, 19.8], [4.22, 11.98, 20.28], [4.22, 7.02, 20.76], [6.33, 8.46, 21.5], [4.22, 9.96, 21.79], [6.33, 11.24, 22.25], [3.06, 4.31, 8.71]]}, "run_times": ["search for forms and paths on the learned potential PET-MAD (145 atoms): 3,051 s on 16 vCPUs (AMD EPYC).", "r²SCAN relaxations of forms, paths and saddles in the DFT code, 37 runs (129 to 145 atoms): 144 to 3,496 s each on 8 vCPUs (AMD EPYC, AMD EPYC 9755, Intel Xeon).", "search for forms and paths on the learned potential PET-MAD, 15 runs (129 to 145 atoms): 5 to 2,320 s each on 8 vCPUs (AMD EPYC, Intel Xeon).", "r²SCAN single point, with a search for lower electronic states, in the DFT code, 13 runs (144 to 145 atoms): 45 to 68 s each on one H100.", "PBEsol stresses of the perfect crystal, for its lattice, in the DFT code (2 atoms): 5 s on 16 vCPUs (AMD EPYC).", "PBEsol single point, with a search for lower electronic states, in the DFT code, 6 runs (129 to 145 atoms): 22 to 28 s each on one H100.", "RPBE stresses of the perfect crystal, for its lattice, in the DFT code (2 atoms): 5 s on 16 vCPUs (AMD EPYC).", "RPBE single point, with a search for lower electronic states, in the DFT code, 6 runs (129 to 145 atoms): 23 to 31 s each on one H100.", "r²SCAN single point, with a search for lower electronic states, in the DFT code, 3 runs (128 to 129 atoms): 397 to 878 s each on 16 vCPUs (AMD EPYC, AMD EPYC 9755, Intel Xeon 6975P-C).", "PBEsol single point, with a search for lower electronic states, in the DFT code (128 atoms): 121 s on 16 vCPUs (AMD EPYC).", "RPBE single point, with a search for lower electronic states, in the DFT code (128 atoms): 146 s on 16 vCPUs (AMD EPYC)."]}